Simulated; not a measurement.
{"material": "P6₃/mmc BN(0001) on F-43m SiC(110)", "family": "junctions of semiconductors and insulators", "design": {"substrate": "SiC", "film": "BN", "fit": 1}, "method": "One abrupt interface between two stoichiometric slabs in vacuum, at 0 K, with the film strained to the substrate. Each crystal was relaxed beforehand in r²SCAN+rVV10 in VASP. The learned potential PET-MAD ranked its faces and endings, and with D3 chose the arrangement, and but for a ferromagnet set the film's thinning and inner displacements and each slab's far face, which DFT holds as they are. r²SCAN+rVV10 in our DFT code (PAW, 480 eV, dipole correction) relaxed up to 6 Å on each side of the interface, and the same atoms of each slab alone, for up to three pairs of endings. The values are those of the pair with the highest work of separation less what its two cuts cost in the potential. Band edges are those of the unstrained bulk crystals in HSE06, plus any spin–orbit shift from r²SCAN in VASP, lined up by the atoms' potentials in each slab's middle, and followed to the interface along any field there.", "check_against_measurements": {"summary": "The valence offsets were compared with published measurements on 103 pairs, whatever face was measured, and the conduction offsets on 40, many of them derived from measured gaps. They were 0.91 and 0.93 eV off (root mean square). Half of the valence offsets were within 0.38 eV, but 19 missed by over 1 eV, and the worst by 3.9 eV. Sorted afterwards, those with a face that is said to be made neutral by a partly filled plane, or with a warning of a field, did no better than predicting no change, and those with a gap of over 6 eV were about 1.2 eV off. The work and the dipole are unchecked. About a fifth of the library was added after this comparison: most of its magnets, ordered alloys and semimetals, every crystal of over 24 atoms, and those with Pr, Nd or a noble gas.", "properties": {"valence offset": {"bar": "missed, with a mean error in a change of 0.92 eV, against a bar of 0.35 and 1.76 for predicting no change", "least_change_taken_as_resolved": "0.95 eV"}, "conduction offset": {"bar": "missed, with a mean error in a change of 0.70 eV, against a bar of 0.35 and 1.42 for predicting no change", "least_change_taken_as_resolved": "0.95 eV"}}}, "known_limit": "Our DFT code often warns that a k-mesh, which is shifted off Γ, lacks the crystal's symmetry. For 107 bulk crystals with that warning, the HSE06 gaps were within 0.1 eV of VASP's. Its effect on the slabs is untested.", "warnings": ["Nothing tests whether the two crystals would react, or whether this interface could be grown. Other faces, endings or oxygen contents can give very different values."], "substrate": {"formula": "SiC", "space_group": "F-43m", "lattice_lengths_A": [4.35, 4.35, 4.35], "face": "(110)", "cells_in_the_ending": 1, "outer_planes_before_relaxing": "SiC, SiC at 1.5 Å", "hse06_gap_eV": 2.22, "spin_orbit_coupling_included": false, "bare_ionisation_energy_eV": 6.72, "bare_electron_affinity_eV": 4.49}, "film": {"formula": "BN", "space_group": "P6_3/mmc", "lattice_lengths_A": [2.502, 2.502, 6.471], "face": "(0001)", "cells_in_the_ending": 1, "outer_planes_before_relaxing": "BN, BN at 3.2 Å", "hse06_gap_eV": 5.52, "spin_orbit_coupling_included": false, "bare_ionisation_energy_eV": 6.52, "bare_electron_affinity_eV": 1.0}, "fit": "10 cells of BN(0001) on 4 of SiC(110), with [1-100] along [001], in 53.5 Å² and 216 atoms; the film is strained by +0.4% and −1.7% in the plane and −0.1% along its normal", "values": {"valence_offset_eV": -0.37, "conduction_offset_eV": 2.93, "work_of_separation_J_per_m2": 0.37, "shortest_distance_across_A": 3.17, "interface_dipole_eV": -0.56, "alignment": "straddling (type I), with the lower conduction edge in SiC and the higher valence edge in SiC"}, "standard_errors": {}, "definitions": {"valence_offset_eV": "The film's valence edge less the substrate's.", "conduction_offset_eV": "The film's conduction edge less the substrate's.", "work_of_separation_J_per_m2": "The energy to part the interface into two relaxed slabs, with the film still strained.", "shortest_distance_across_A": "The shortest distance between an atom of the substrate and one of the film.", "interface_dipole_eV": "How far joining raises the film's levels against the substrate's, from where a common vacuum level puts them."}, "search": ["the learned potential PET-MAD, with D3's dispersion, relaxed 32 placings, and has a work of separation of 0.39 J/m² for this one", "SiC ends, before relaxing and in one cell of its face, in SiC, SiC at 1.5 Å", "BN ends, before relaxing and in one cell of its face, in BN, BN at 3.2 Å"], "other_endings": [], "bonding": "shortest distance across 3.17 Å (B–C, the film's atom first); contacts within 1.17 times their covalent radii and 0.7 Å of both atoms' shortest: none", "structure": {"cell_A": [[0.0, 4.35, 0.0], [-12.305, 0.0, 0.0], [0.0, 0.0, 50.4]], "symbols": "Si C Si C Si C Si C Si C Si C Si C Si C Si C Si C Si C Si C Si C Si C Si C Si C Si C Si C Si C Si C Si C Si C Si C Si C Si C Si C Si C Si C Si C Si C Si C Si C Si C Si C Si C Si C Si C Si C Si C Si C Si C Si C Si C Si C Si C Si C Si C Si C B N B N B N B N B N B N B N B N B N B N B N B N B N B N B N B N B N B N B N B N B N B N B N B N B N B N B N B N B N B N B N B N B N B N B N B N B N B N B N B N B N B N B N B N B N B N B N B N B N B N B N B N B N B N B N B N B N B N B N B N", "substrate_atoms": 96, "positions_from_the_learned_potential_A": [[-7.69, 1.95, 7.14], [-9.23, 1.13, 6.9], [-9.23, 0.0, 8.37], [-7.69, 3.29, 8.41], [-7.69, 2.17, 9.98], [-9.23, 1.08, 9.95], [-9.23, 0.0, 11.49], [-7.69, 3.27, 11.5], [-7.69, 2.18, 13.03], [-9.23, 1.09, 13.03], [-9.23, 0.0, 14.57], [-7.69, 3.26, 14.57], [-7.69, 2.18, 16.11], [-9.23, 1.09, 16.11], [-9.23, 0.0, 17.65], [-7.69, 3.26, 17.65], [-7.69, 2.18, 19.18], [-9.23, 1.09, 19.18], [-9.23, 4.35, 20.7], [-7.69, 3.26, 20.72], [-7.69, 2.18, 22.3], [-9.23, 1.11, 22.27], [-9.23, 4.13, 23.55], [-7.69, 3.3, 23.78], [-4.62, 1.95, 7.14], [-6.15, 1.13, 6.9], [-6.15, 0.0, 8.37], [-4.62, 3.29, 8.41], [-4.62, 2.17, 9.98], [-6.15, 1.08, 9.95], [-6.15, 0.0, 11.49], [-4.62, 3.27, 11.5], [-4.61, 2.18, 13.03], [-6.15, 1.09, 13.03], [-6.15, 0.0, 14.57], [-4.61, 3.26, 14.57], [-4.61, 2.18, 16.11], [-6.15, 1.09, 16.11], [-6.15, 0.0, 17.65], [-4.61, 3.26, 17.65], [-4.61, 2.18, 19.19], [-6.15, 1.09, 19.18], [-6.15, 4.35, 20.7], [-4.61, 3.26, 20.73], [-4.62, 2.19, 22.31], [-6.15, 1.11, 22.27], [-6.16, 4.13, 23.54], [-4.61, 3.3, 23.79], [-1.54, 1.95, 7.14], [-3.08, 1.13, 6.9], [-3.08, 0.0, 8.37], [-1.54, 3.29, 8.41], [-1.54, 2.17, 9.98], [-3.08, 1.08, 9.95], [-3.08, 0.0, 11.49], [-1.54, 3.27, 11.5], [-1.54, 2.18, 13.03], [-3.08, 1.09, 13.03], [-3.08, 0.0, 14.57], [-1.54, 3.26, 14.57], [-1.54, 2.18, 16.11], [-3.08, 1.09, 16.11], [-3.08, 0.0, 17.65], [-1.54, 3.26, 17.65], [-1.54, 2.18, 19.19], [-3.08, 1.09, 19.18], [-3.08, 0.0, 20.7], [-1.54, 3.26, 20.73], [-1.54, 2.18, 22.31], [-3.08, 1.12, 22.27], [-3.08, 4.13, 23.54], [-1.54, 3.3, 23.79], [-10.77, 1.95, 7.14], [-0.0, 1.13, 6.9], [-0.0, 0.0, 8.37], [-10.77, 3.29, 8.41], [-10.77, 2.17, 9.98], [-0.0, 1.08, 9.95], [-0.0, 0.0, 11.49], [-10.77, 3.27, 11.5], [-10.77, 2.18, 13.03], [0.0, 1.09, 13.03], [-12.3, 0.0, 14.57], [-10.77, 3.26, 14.57], [-10.77, 2.18, 16.11], [-12.3, 1.09, 16.11], [-12.3, 0.0, 17.65], [-10.77, 3.26, 17.65], [-10.77, 2.18, 19.18], [-12.3, 1.09, 19.18], [-0.0, 4.35, 20.7], [-10.77, 3.26, 20.72], [-10.77, 2.18, 22.3], [-0.0, 1.12, 22.27], [-0.0, 4.13, 23.54], [-10.77, 3.3, 23.78], [-6.73, 0.27, 43.5], [-7.96, 3.88, 43.5], [-7.98, 3.89, 40.18], [-6.75, 0.27, 40.18], [-6.74, 0.27, 36.84], [-7.97, 3.89, 36.84], [-7.98, 3.89, 33.6], [-6.74, 0.27, 33.6], [-6.72, 0.24, 30.26], [-7.96, 3.86, 30.25], [-7.95, 3.82, 26.89], [-6.72, 0.2, 26.91], [-9.19, 0.27, 43.5], [-10.42, 3.88, 43.5], [-10.44, 3.89, 40.18], [-9.21, 0.27, 40.18], [-9.21, 0.27, 36.84], [-10.44, 3.89, 36.84], [-10.44, 3.89, 33.6], [-9.21, 0.27, 33.6], [-9.19, 0.24, 30.25], [-10.42, 3.86, 30.26], [-10.41, 3.82, 26.9], [-9.18, 0.2, 26.86], [-7.96, 2.44, 43.5], [-9.19, 1.71, 43.5], [-9.21, 1.72, 40.18], [-7.98, 2.45, 40.18], [-7.97, 2.45, 36.84], [-9.21, 1.72, 36.84], [-9.21, 1.72, 33.6], [-7.98, 2.45, 33.6], [-7.96, 2.41, 30.25], [-9.19, 1.68, 30.25], [-9.18, 1.65, 26.91], [-7.95, 2.38, 26.95], [-11.65, 0.27, 43.5], [-0.58, 3.88, 43.5], [-0.6, 3.89, 40.18], [-11.67, 0.27, 40.18], [-11.67, 0.27, 36.84], [-0.59, 3.89, 36.84], [-0.59, 3.89, 33.6], [-11.67, 0.27, 33.6], [-11.65, 0.24, 30.27], [-0.57, 3.86, 30.28], [-0.57, 3.82, 26.98], [-11.65, 0.2, 26.93], [-10.42, 2.44, 43.5], [-11.65, 1.71, 43.5], [-11.67, 1.72, 40.18], [-10.44, 2.45, 40.18], [-10.44, 2.45, 36.84], [-11.67, 1.72, 36.84], [-11.67, 1.72, 33.6], [-10.44, 2.45, 33.6], [-10.42, 2.41, 30.26], [-11.65, 1.68, 30.27], [-11.64, 1.65, 26.95], [-10.41, 2.38, 26.95], [-1.81, 0.27, 43.5], [-3.04, 3.88, 43.5], [-3.06, 3.89, 40.18], [-1.83, 0.27, 40.18], [-1.82, 0.27, 36.84], [-3.05, 3.89, 36.84], [-3.05, 3.89, 33.6], [-1.82, 0.27, 33.6], [-1.8, 0.24, 30.29], [-3.04, 3.85, 30.29], [-3.03, 3.82, 27.01], [-1.8, 0.21, 27.01], [-0.58, 2.44, 43.5], [-1.81, 1.71, 43.5], [-1.83, 1.72, 40.18], [-0.6, 2.45, 40.18], [-0.59, 2.45, 36.84], [-1.82, 1.72, 36.84], [-1.82, 1.72, 33.6], [-0.59, 2.45, 33.6], [-0.57, 2.41, 30.28], [-1.8, 1.68, 30.29], [-1.8, 1.65, 27.0], [-0.57, 2.38, 27.0], [-4.27, 0.27, 43.5], [-5.5, 3.88, 43.5], [-5.52, 3.89, 40.18], [-4.29, 0.27, 40.18], [-4.28, 0.27, 36.84], [-5.51, 3.89, 36.84], [-5.51, 3.89, 33.6], [-4.28, 0.27, 33.6], [-4.27, 0.24, 30.28], [-5.5, 3.86, 30.28], [-5.49, 3.82, 26.97], [-4.26, 0.21, 27.0], [-3.04, 2.44, 43.5], [-4.27, 1.71, 43.5], [-4.29, 1.72, 40.18], [-3.06, 2.45, 40.18], [-3.05, 2.45, 36.84], [-4.28, 1.72, 36.84], [-4.28, 1.72, 33.6], [-3.05, 2.45, 33.6], [-3.04, 2.41, 30.29], [-4.27, 1.68, 30.29], [-4.26, 1.65, 26.99], [-3.03, 2.38, 27.01], [-5.5, 2.44, 43.5], [-6.73, 1.71, 43.5], [-6.75, 1.72, 40.18], [-5.52, 2.45, 40.18], [-5.51, 2.45, 36.84], [-6.74, 1.72, 36.84], [-6.74, 1.72, 33.6], [-5.51, 2.45, 33.6], [-5.5, 2.41, 30.27], [-6.73, 1.68, 30.26], [-6.72, 1.65, 26.94], [-5.49, 2.38, 27.0]], "relaxed_positions_A": [[-7.69, 1.95, 7.14], [-9.23, 1.13, 6.9], [-9.23, 0.0, 8.37], [-7.69, 3.29, 8.41], [-7.69, 2.17, 9.98], [-9.23, 1.08, 9.95], [-9.23, 0.0, 11.49], [-7.69, 3.27, 11.5], [-7.69, 2.18, 13.03], [-9.23, 1.09, 13.03], [-9.23, 0.0, 14.57], [-7.69, 3.26, 14.57], [-7.69, 2.18, 16.11], [-9.23, 1.09, 16.11], [-9.23, 0.0, 17.65], [-7.69, 3.26, 17.65], [-7.69, 2.18, 19.19], [-9.22, 1.09, 19.19], [-9.23, 4.34, 20.72], [-7.69, 3.25, 20.72], [-7.69, 2.18, 22.31], [-9.23, 1.11, 22.28], [-9.22, 4.15, 23.58], [-7.69, 3.29, 23.79], [-4.62, 1.95, 7.14], [-6.15, 1.13, 6.9], [-6.15, 0.0, 8.37], [-4.62, 3.29, 8.41], [-4.62, 2.17, 9.98], [-6.15, 1.08, 9.95], [-6.15, 0.0, 11.49], [-4.62, 3.27, 11.5], [-4.61, 2.18, 13.03], [-6.15, 1.09, 13.03], [-6.15, 0.0, 14.57], [-4.61, 3.26, 14.57], [-4.61, 2.18, 16.11], [-6.15, 1.09, 16.11], [-6.15, 0.0, 17.65], [-4.61, 3.26, 17.65], [-4.61, 2.18, 19.19], [-6.15, 1.09, 19.19], [-6.15, 4.34, 20.72], [-4.62, 3.25, 20.73], [-4.61, 2.18, 22.32], [-6.15, 1.12, 22.28], [-6.15, 4.15, 23.57], [-4.61, 3.29, 23.8], [-1.54, 1.95, 7.14], [-3.08, 1.13, 6.9], [-3.08, 0.0, 8.37], [-1.54, 3.29, 8.41], [-1.54, 2.17, 9.98], [-3.08, 1.08, 9.95], [-3.08, 0.0, 11.49], [-1.54, 3.27, 11.5], [-1.54, 2.18, 13.03], [-3.08, 1.09, 13.03], [-3.08, 0.0, 14.57], [-1.54, 3.26, 14.57], [-1.54, 2.18, 16.11], [-3.08, 1.09, 16.11], [-3.08, 0.0, 17.65], [-1.54, 3.26, 17.65], [-1.54, 2.18, 19.19], [-3.07, 1.09, 19.19], [-3.08, -0.01, 20.71], [-1.54, 3.25, 20.73], [-1.54, 2.18, 22.32], [-3.08, 1.11, 22.28], [-3.07, 4.14, 23.57], [-1.53, 3.29, 23.79], [-10.77, 1.95, 7.14], [-0.0, 1.13, 6.9], [-0.0, 0.0, 8.37], [-10.77, 3.29, 8.41], [-10.77, 2.17, 9.98], [-0.0, 1.08, 9.95], [-0.0, 0.0, 11.49], [-10.77, 3.27, 11.5], [-10.77, 2.18, 13.03], [0.0, 1.09, 13.03], [-12.3, 0.0, 14.57], [-10.77, 3.26, 14.57], [-10.77, 2.18, 16.11], [-12.3, 1.09, 16.11], [-12.3, 0.0, 17.65], [-10.77, 3.26, 17.65], [-10.76, 2.18, 19.19], [-12.3, 1.1, 19.19], [-0.0, 4.34, 20.71], [-10.77, 3.25, 20.73], [-10.77, 2.18, 22.32], [0.0, 1.11, 22.28], [0.01, 4.15, 23.57], [-10.76, 3.29, 23.79], [-6.72, 0.26, 43.4], [-7.95, 3.88, 43.4], [-7.96, 3.88, 40.08], [-6.73, 0.27, 40.08], [-6.73, 0.26, 36.74], [-7.96, 3.88, 36.74], [-7.96, 3.89, 33.5], [-6.73, 0.27, 33.5], [-6.73, 0.24, 30.25], [-7.96, 3.86, 30.23], [-7.96, 3.84, 26.9], [-6.73, 0.23, 26.91], [-9.18, 0.26, 43.4], [-10.41, 3.88, 43.4], [-10.42, 3.88, 40.08], [-9.19, 0.27, 40.08], [-9.19, 0.26, 36.74], [-10.42, 3.88, 36.74], [-10.42, 3.89, 33.5], [-9.19, 0.27, 33.5], [-9.19, 0.24, 30.23], [-10.42, 3.86, 30.24], [-10.42, 3.85, 26.91], [-9.19, 0.23, 26.84], [-7.95, 2.43, 43.4], [-9.18, 1.7, 43.4], [-9.19, 1.71, 40.08], [-7.96, 2.44, 40.08], [-7.96, 2.44, 36.74], [-9.19, 1.71, 36.74], [-9.19, 1.71, 33.5], [-7.96, 2.44, 33.5], [-7.96, 2.41, 30.24], [-9.19, 1.68, 30.23], [-9.19, 1.68, 26.91], [-7.96, 2.4, 26.96], [-11.64, 0.26, 43.4], [-0.56, 3.88, 43.4], [-0.58, 3.88, 40.08], [-11.65, 0.27, 40.08], [-11.65, 0.26, 36.74], [-0.57, 3.88, 36.74], [-0.57, 3.89, 33.5], [-11.65, 0.27, 33.5], [-11.65, 0.24, 30.26], [-0.58, 3.86, 30.28], [-0.58, 3.85, 27.01], [-11.65, 0.23, 26.93], [-10.41, 2.43, 43.4], [-11.64, 1.7, 43.4], [-11.65, 1.71, 40.08], [-10.42, 2.44, 40.08], [-10.42, 2.44, 36.74], [-11.65, 1.71, 36.74], [-11.65, 1.71, 33.5], [-10.42, 2.44, 33.5], [-10.42, 2.41, 30.24], [-11.65, 1.68, 30.26], [-11.65, 1.68, 26.97], [-10.42, 2.41, 26.96], [-1.79, 0.26, 43.4], [-3.02, 3.88, 43.4], [-3.04, 3.88, 40.08], [-1.81, 0.27, 40.08], [-1.81, 0.26, 36.74], [-3.04, 3.88, 36.74], [-3.04, 3.89, 33.5], [-1.81, 0.27, 33.5], [-1.81, 0.24, 30.29], [-3.04, 3.86, 30.29], [-3.04, 3.85, 27.06], [-1.8, 0.24, 27.05], [-0.56, 2.43, 43.4], [-1.79, 1.7, 43.4], [-1.81, 1.71, 40.08], [-0.58, 2.44, 40.08], [-0.57, 2.44, 36.74], [-1.81, 1.71, 36.74], [-1.81, 1.71, 33.5], [-0.57, 2.44, 33.5], [-0.57, 2.41, 30.28], [-1.8, 1.68, 30.29], [-1.8, 1.68, 27.05], [-0.57, 2.41, 27.03], [-4.25, 0.26, 43.4], [-5.49, 3.88, 43.4], [-5.5, 3.88, 40.08], [-4.27, 0.27, 40.08], [-4.27, 0.26, 36.74], [-5.5, 3.88, 36.74], [-5.5, 3.89, 33.5], [-4.27, 0.27, 33.5], [-4.27, 0.24, 30.29], [-5.5, 3.86, 30.27], [-5.49, 3.85, 26.99], [-4.27, 0.24, 27.04], [-3.02, 2.43, 43.4], [-4.25, 1.7, 43.4], [-4.27, 1.71, 40.08], [-3.04, 2.44, 40.08], [-3.04, 2.44, 36.74], [-4.27, 1.71, 36.74], [-4.27, 1.71, 33.5], [-3.04, 2.44, 33.5], [-3.04, 2.41, 30.29], [-4.27, 1.68, 30.29], [-4.27, 1.68, 27.04], [-3.04, 2.41, 27.07], [-5.48, 2.43, 43.4], [-6.72, 1.7, 43.4], [-6.73, 1.71, 40.08], [-5.5, 2.44, 40.08], [-5.5, 2.44, 36.74], [-6.73, 1.71, 36.74], [-6.73, 1.71, 33.5], [-5.5, 2.44, 33.5], [-5.5, 2.41, 30.27], [-6.73, 1.68, 30.25], [-6.73, 1.68, 26.96], [-5.5, 2.41, 27.02]], "largest_force_eV_per_A": 0.145}, "run_times": ["structure search with the learned potential PET-MAD and D3 (216 atoms): 948 s on 16 vCPUs (AMD EPYC).", "r²SCAN+rVV10 potentials and edges of a bulk crystal in our DFT code, 2 runs (2 to 4 atoms): 3 to 6 s each on 16 vCPUs (AMD EPYC, Intel Xeon).", "HSE06 band edges of a bulk crystal in our DFT code, 2 runs (2 to 4 atoms): 4 to 8 s each on 16 vCPUs (AMD EPYC, Intel Xeon).", "r²SCAN+rVV10 relaxation of a slab in our DFT code, 3 runs (96 to 216 atoms): 41 to 339 s each on 16 vCPUs (AMD EPYC).", "r²SCAN+rVV10 single point of a slab in our DFT code, 3 runs (96 to 216 atoms): 31 to 91 s each on 16 vCPUs (AMD EPYC, Intel Xeon)."]}